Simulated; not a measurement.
{"solid": "PdF3", "about": "A crystal that was calculated as a possible film or rival in conductors' atomic layer deposition. It may be unstable, or no solid at these temperatures. It was relaxed from a database's structure, with no shaking. No other forms were searched, so this needn't be the lowest or the usual one.", "method": "Plane-wave PAW DFT, with no Hubbard U or spin–orbit coupling. rev-vdW-DF2 made the structures, and the other functionals are single points on those. Each energy had a search for lower electronic states, and is extrapolated to no smearing. optB88-vdW is close kin to rev-vdW-DF2, so their agreement shows little, and RPBE has no dispersion, which leaves layered and molecular crystals strained or unbound. Every functional's thermal terms come from rev-vdW-DF2's harmonic phonons (by phonopy), at a fixed volume, with no electronic, magnetic or configurational entropy. Melting, sublimation and other changes of phase are ignored.", "lab_check": "This sort of solid hasn't been checked against measurements here.", "formation_in_eV_an_atom": {"from": "solid Pd and F₂ as an ideal gas at 1 bar", "static_energy": {"rev-vdW-DF2": -1.313, "r²SCAN+rVV10": -1.487, "optB88-vdW": -1.388, "RPBE": -1.159}, "agreement_on_that": "The methods agree on the sign, and range over 0.33 eV an atom, or 25% of their mean.", "enthalpy_at_298_K": {"rev-vdW-DF2": -1.302, "r²SCAN+rVV10": -1.476, "optB88-vdW": -1.377, "RPBE": -1.148}, "free_energy_at_200_°C": {"rev-vdW-DF2": -1.015, "r²SCAN+rVV10": -1.189, "optB88-vdW": -1.09, "RPBE": -0.861}, "free_energy_at_300_°C": {"rev-vdW-DF2": -0.957, "r²SCAN+rVV10": -1.131, "optB88-vdW": -1.032, "RPBE": -0.803}, "free_energy_at_400_°C": {"rev-vdW-DF2": -0.9, "r²SCAN+rVV10": -1.074, "optB88-vdW": -0.974, "RPBE": -0.745}}, "in_rev-vdW-DF2": {"space_group": "R-3c (167)", "volume_in_Å³_an_atom": 13.11, "shortest_distances_in_Å": {"F–F": 2.836, "F–Pd": 2.025}, "structure": {"cell": {"a_Å": 5.584, "b_Å": 5.584, "c_Å": 5.584, "alpha": 53.67, "beta": 53.67, "gamma": 53.67}, "fractional_positions": "Pd 0.5000 0.5000 0.5000; Pd 0.0000 0.0000 0.0000; F 0.6011 0.2500 0.8989; F 0.2500 0.8989 0.6011; F 0.1011 0.3989 0.7500; F 0.7500 0.1011 0.3989; F 0.3989 0.7500 0.1011; F 0.8989 0.6011 0.2500"}, "phonons": {"atoms_in_the_supercell": 48, "highest_in_cm⁻¹_with_no_LO–TO_splitting": 532, "zero_point_energy_in_eV_an_atom": 0.047, "entropy_at_298_K_in_J/K_a_mole_of_formula_units": 104.2}}, "moments_in_μB": {"rev-vdW-DF2": {"largest_on_an_atom": 0.49, "net_a_formula_unit": 0.7}, "r²SCAN+rVV10": {"largest_on_an_atom": 0.77, "net_a_formula_unit": 1.0}, "optB88-vdW": {"largest_on_an_atom": 0.51, "net_a_formula_unit": 0.73}, "RPBE": {"largest_on_an_atom": 0.57, "net_a_formula_unit": 0.82}}, "doubts": ["All four functionals make solid Pd a weak ferromagnet, which the real metal isn't. The energies of formation count from that state.", "Only collinear magnetic orders that fit this cell were searched. Without a U these functionals describe such a salt's open d shells poorly."], "run_times": ["rev-vdW-DF2 relaxation of a crystal (8 atoms): 23 s on 16 vCPUs (Intel Xeon).", "rev-vdW-DF2 single point, with a search for lower electronic states (8 atoms): 15 s on 16 vCPUs (AMD EPYC).", "r²SCAN+rVV10 single point, with a search for lower electronic states (8 atoms): 53 s on 16 vCPUs (Intel Xeon).", "optB88-vdW single point, with a search for lower electronic states (8 atoms): 18 s on 16 vCPUs (AMD EPYC).", "RPBE single point, with a search for lower electronic states (8 atoms): 12 s on 16 vCPUs (AMD EPYC).", "rev-vdW-DF2 forces for phonopy's finite displacements, in the DFT code (48 atoms): 238 s on 16 vCPUs (Intel Xeon)."]}